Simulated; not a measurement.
{"formula": "CuZn(SO4)2", "space_group": "P2_1/c", "property": "effective masses", "method": {"name": "r²SCAN without spin–orbit coupling or phonons, as the bare bands' conductivity masses, averaged over each edge's carriers at 300 K", "program": "The DFT code and BoltzTraP2 26.3.1", "known_error": "We have no test on magnets or on bands as narrow as its electrons' and holes', whose masses depend strongly on the functional, and whose real carriers often hop as small polarons."}, "notes": ["A carrier's mass is the harmonic mean over directions.", "The distance to the next band is the least at one k-point, among the states within 0.1 eV of the edge.", "The moments are held in their order, which a real crystal may have lost at 300 K. Another order, even of nearly the same energy, can halve or double a heavy mass.", "Values are capped at 50 mₑ. A heavier mass is only rough, and the interpolation's noise can make it far too light.", "Coordinates of k are in the reciprocal axes of the conventional cell.", "The remaining notes are on the crystal's structure and ground state.", "r²SCAN can choose the wrong magnetic order, or give one to a crystal that really has none."], "caution": "Some of these results are doubtful; see the notes after them.", "values": {"electron_mass_mₑ": 10, "electron_masses_by_direction_mₑ": {"along c": 5.8, "along b": 8.1, "normal to the bc plane": "over 50"}, "electron_density_of_states_mass_mₑ": 13, "effective_density_of_conduction_states_at_300_K_per_cm3": 1.2e+21, "conduction_bottom_at": "near k = (0.21, 0.49, −0.51)", "distance_to_the_next_conduction_band_of_its_spin_eV": 3.7, "hole_mass_mₑ": 3.8, "hole_masses_by_direction_mₑ": {"along a": 1.7, "normal to the ab plane": 8.1, "along b": 10}, "hole_density_of_states_mass_mₑ": 6.1, "effective_density_of_valence_states_at_300_K_per_cm3": 3.8e+20, "valence_top_at": "near k = (0.47, 0.17, −0.36)", "distance_to_the_next_valence_band_of_its_spin_eV": 0.04}, "structure": {"cell": {"a": 4.84, "b": 8.463, "c": 7.94, "beta": 122.04}, "sites": [["Cu", "2a", 0, 0, 0], ["Zn", "2d", 0.5, 0, 0.5], ["S", "4e", 0.1871, 0.1825, 0.7262], ["O", "4e", 0.124, 0.6364, 0.9496], ["O", "4e", 0.1844, 0.1385, 0.2404], ["O", "4e", 0.2354, 0.122, 0.9141], ["O", "4e", 0.4643, 0.1324, 0.7119]], "relaxed_in": "r²SCAN", "starting_structure": "a guess, made by putting other elements into another crystal's structure, and relaxing or resizing it with learned potentials"}, "ground_state": {"method": "r²SCAN", "program": "dft", "energy_above_hull_meV_per_atom": 0, "magnetic_order": "antiferromagnetic"}, "notes_on_the_results": {"notes": ["Electrons, whose edge lies at a point near k = (0.21, 0.49, −0.51): 5.75 mₑ along c, 8.11 along b and 230 normal to the bc plane, with a harmonic mean of 9.95. Their density-of-states mass, with all bands and valleys, is 12.9 mₑ. At the edge's own wavevector, the next band of its spin lies 5.06 eV higher. Among the states within 0.1 eV of the edge, that vertical distance falls to about 3.70 eV.", "HSE06 puts the conduction bottom at zone-boundary point k = (0.5, 0.5, −0.5), so the electrons' masses may differ from these.", "HSE06 puts the valence top at zone-boundary point k = (0.5, 0.5, −0.5), so the holes' masses may differ from these.", "The gap of these bands, 1.61 eV, is well under HSE06's, 3.92, but HSE06 can overstate the gaps of such compounds, so either may be the nearer.", "The remaining notes are on the crystal's structure and ground state.", "Without a U, the gap in r²SCAN of a compound with moments on an open d shell can be several times too narrow."]}, "run_times": {"this_property": ["r²SCAN single point with band energies, 6 runs (24 atoms, 144 k-points, spin-polarised): from 24 s (bands at 2 k-points) to 70 s (bands at 298 k-points) on 16 vCPUs (AMD EPYC), summing to 4.8 min.", "BoltzTraP2, band interpolation and Boltzmann transport (24 atoms, 8 bands, 619 irreducible k-points): 9 s on 4 vCPUs (AMD EPYC).", "Together these used 77 vCPU-minutes."]}}